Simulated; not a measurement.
{"material": "P6₃/mmc Hf(10-11) on Fm-3m MgO(100)", "family": "metals on semiconductors and insulators", "design": {"substrate": "MgO", "film": "Hf", "fit": 1}, "method": "One abrupt interface between two stoichiometric slabs in vacuum, at 0 K, with the film strained to the substrate. Indices are on the axes of each space group's standard setting. Each crystal was relaxed beforehand in r²SCAN+rVV10 in VASP. The learned potential PET-MAD ranked its faces and endings, and with D3 chose the arrangement, and but for magnetic metals and some other magnets set the film's thinning and inner displacements and each slab's far face, which DFT holds as they are. r²SCAN+rVV10 in our DFT code (PAW, 480 eV, dipole correction) relaxed up to 6 Å on each side of the interface, and the same atoms of each slab alone, for up to three pairs of endings. The values are those of the pair with the highest work of separation less the cost of its two cuts, which is the potential's less what the bare slabs gain in DFT. Band edges are those of the unstrained bulk crystals in HSE06, plus any spin–orbit shift from r²SCAN in VASP, lined up by the atoms' potentials in each slab's middle, and followed to the interface along any field there.", "check_against_measurements": {"summary": "The barriers were compared with published measurements on 249 pairs, whatever face was measured and with a pair's two barriers related by its measured gap, and were 0.45 eV off for electrons and 0.53 for holes (root mean square), with the largest misses on wide gaps. Their differences between two substrates under one metal beat predicting none, though for electrons only narrowly without the gaps of over 5 eV, but those between two metals on one substrate didn't: they were 0.44 eV off against 0.38, though 70% of those measured at 0.2 eV or more had the right sign. The works were compared with those of 62 pairs, mostly from liquid drops on ceramics or glass and then raised by 28% (the median by which the solid metals' calculated surface energies exceed their liquids' measured surface tensions), and were 0.76 J/m² too high on average, most of all on nitrides, SiC and diamond, and their differences were worse than predicting none (1.04 against 0.54 J/m²). The dipole is unchecked. Where two metals' barriers were calculated to differ by 0.65 eV or more, the measured difference was typically a third of that, so a ranking of metals is the calculation's, and may not hold in real contacts. The 25 electron barriers that were calculated at 0.6 eV or less, with 1.5 eV or more for holes, were 0.5 eV too low on average. About a fifth of the library was added after this comparison: most of its magnets, ordered alloys and semimetals, every crystal of over 24 atoms, and those with Pr, Nd or a noble gas. Eleven electron barriers with those metals, seven of them Cr's, were then 0.77 eV off, or 0.43 without Cr on BN, which was 2.2 eV too low. Three more were stopped unfinished.", "properties": {"electron barrier": {"bar": "missed, with an error in a change of substrate of 0.63 eV, against a bar of 0.40 and 1.31 for predicting no change", "least_change_taken_as_resolved": "0.65 eV"}, "hole barrier": {"bar": "missed, with an error in a change of substrate of 0.80 eV, against a bar of 0.40 and 1.71 for predicting no change", "least_change_taken_as_resolved": "0.8 eV"}}, "failed": {"a barrier's change between two metals on one substrate": "an error of 0.44 eV, against a bar of 0.40 and 0.38 for predicting no change", "work of separation": "an error in a change of 1.04 J/m², against a bar of 0.45 and 0.54 for predicting no change"}}, "known_limit": "Against measurements of liquid metals on crystals with a gap, this method's works of separation did worse than predicting no change. They are those of ideal, clean faces, and can be many times the measured ones, above all on diamond, SiC and nitrides. Our DFT code often warns that a k-mesh, which is shifted off Γ, lacks the crystal's symmetry. For 107 bulk crystals with that warning, the HSE06 gaps were within 0.1 eV of VASP's. Its effect on the slabs is untested.", "warnings": ["Nothing tests how far the two crystals would react in time, or whether this interface could be grown. Other faces, endings or oxygen contents can give very different values."], "substrate": {"formula": "MgO", "space_group": "Fm-3m", "lattice_lengths_A": [4.185, 4.185, 4.185], "face": "(100)", "cells_in_the_ending": 1, "outer_planes_before_relaxing": "MgO, MgO at 2.1 Å", "on_the_relaxed_bare_face": "each element's outermost atom lies at a depth of 0.0 Å for O and 0.0 Å for Mg", "hse06_gap_eV": 6.69, "r2scan_rvv10_gap_without_spin_orbit_coupling_eV": 5.78, "spin_orbit_coupling_included": false, "bare_ionisation_energy_eV": 6.3, "bare_electron_affinity_eV": -0.39}, "film": {"formula": "Hf", "space_group": "P6_3/mmc", "lattice_lengths_A": [3.183, 3.183, 5.022], "face": "(10-11)", "cells_in_the_ending": 1, "outer_planes_before_relaxing": "Hf, Hf at 0.4 Å, Hf at 2.4 Å, Hf at 2.8 Å", "note": "The lattice lengths are the unstrained crystal's, and the bare levels the strained film's.", "bare_work_function_eV": 4.17}, "fit": "3 cells of Hf(10-11) on 6 of MgO(100), with [2-1-1-3] along [011], in 52.5 Å² and 138 atoms; the film is strained by +0.8% and −4.7% in the plane and +1.5% along its normal", "values": {"electron_barrier_eV": 2.13, "hole_barrier_eV": 4.56, "work_of_separation_J_per_m2": 1.43, "shortest_distance_across_A": 2.23, "interface_dipole_eV": 2.43}, "standard_errors": {}, "definitions": {"electron_barrier_eV": "The substrate's conduction edge less the Fermi level.", "hole_barrier_eV": "The Fermi level less the substrate's valence edge.", "work_of_separation_J_per_m2": "The energy to part the interface into two relaxed slabs, with the film still strained.", "shortest_distance_across_A": "The shortest distance between an atom of the substrate and one of the film.", "interface_dipole_eV": "How far joining raises the film's levels against the substrate's, from where a common vacuum level puts them."}, "search": ["the learned potential PET-MAD, with D3's dispersion, relaxed 32 placings, and has a work of separation of 1.60 J/m² for this one", "MgO ends, before relaxing and in one cell of its face, in MgO, MgO at 2.1 Å", "Hf ends, before relaxing and in one cell of its face, in Hf, Hf at 0.4 Å, Hf at 2.4 Å, Hf at 2.8 Å"], "other_endings": [], "bonding": "shortest distance across 2.23 Å (Hf–O, the film's atom first); contacts within 1.17 times their covalent radii and 0.7 Å of both atoms' shortest: Hf–O 7.6 per nm² at 2.23–2.41 Å, Hf–Mg 7.6 per nm² at 3.05–3.33 Å", "structure": {"cell_A": [[-5.918, 0.0, 0.0], [-2.959, -8.877, 0.0], [0.0, 0.0, 43.2]], "symbols": "Mg O Mg O Mg O Mg O Mg O Mg O Mg O Mg O Mg O Mg O Mg O Mg O Mg O Mg O Mg O Mg O Mg O Mg O Mg O Mg O Mg O Mg O Mg O Mg O Mg O Mg O Mg O Mg O Mg O Mg O Mg O Mg O Mg O Mg O Mg O Mg O Mg O Mg O Mg O Mg O Mg O Mg O Mg O Mg O Mg O Mg O Mg O Mg O Mg O Mg O Mg O Mg O Mg O Mg O Hf Hf Hf Hf Hf Hf Hf Hf Hf Hf Hf Hf Hf Hf Hf Hf Hf Hf Hf Hf Hf Hf Hf Hf Hf Hf Hf Hf Hf Hf", "substrate_atoms": 108, "positions_from_the_learned_potential_A": [[-5.92, -5.92, 6.96], [-4.44, -4.44, 6.94], [-4.44, -4.44, 9.05], [-5.92, -5.92, 9.06], [-2.96, -2.96, 11.14], [-4.44, -4.44, 11.16], [-4.44, -4.44, 13.24], [-5.92, -2.96, 13.24], [-5.92, -5.92, 15.33], [-4.44, -4.44, 15.33], [-4.44, -4.44, 17.43], [-2.96, -5.92, 17.43], [-5.92, -5.93, 19.52], [-4.44, -4.44, 19.51], [-4.44, -4.44, 21.57], [-5.92, -5.94, 21.6], [-5.91, -5.87, 23.74], [-4.43, -4.44, 23.57], [-5.92, -2.96, 6.96], [-4.44, -1.48, 6.94], [-4.44, -1.48, 9.05], [-5.92, -2.96, 9.06], [-2.96, -0.0, 11.14], [-4.44, -1.48, 11.16], [-4.44, -1.48, 13.24], [-5.92, -0.0, 13.24], [-5.92, -2.96, 15.33], [-4.44, -1.48, 15.33], [-4.44, -1.48, 17.43], [-2.96, -2.96, 17.43], [-5.92, -2.95, 19.52], [-4.44, -1.47, 19.52], [-4.44, -1.48, 21.62], [-5.92, -2.94, 21.59], [-5.91, -3.02, 23.74], [-4.45, -1.5, 23.74], [-2.96, -5.92, 6.96], [-1.48, -4.44, 6.94], [-1.48, -4.44, 9.05], [-2.96, -5.92, 9.06], [-5.92, -2.96, 11.14], [-1.48, -4.44, 11.16], [-1.48, -4.44, 13.24], [-2.96, -2.96, 13.24], [-2.96, -5.92, 15.33], [-1.48, -4.44, 15.33], [-1.48, -4.44, 17.43], [-5.92, -5.92, 17.43], [-2.96, -5.93, 19.52], [-7.4, -4.44, 19.51], [-7.4, -4.44, 21.58], [-2.95, -5.94, 21.59], [-2.94, -5.88, 23.7], [-1.49, -4.43, 23.6], [-2.96, -2.96, 6.96], [-1.48, -1.48, 6.94], [-1.48, -1.48, 9.05], [-2.96, -2.96, 9.06], [-0.0, -0.0, 11.14], [-1.48, -1.48, 11.16], [-1.48, -1.48, 13.24], [-2.96, -0.0, 13.24], [-2.96, -2.96, 15.33], [-1.48, -1.48, 15.33], [-1.48, -1.48, 17.43], [-5.92, -2.96, 17.43], [-2.96, -2.95, 19.52], [-1.48, -1.47, 19.51], [-1.48, -1.48, 21.62], [-2.96, -2.93, 21.58], [-2.98, -2.98, 23.69], [-1.48, -1.48, 23.77], [-2.96, -0.0, 6.96], [-4.44, -7.4, 6.94], [-4.44, -7.4, 9.05], [-2.96, -0.0, 9.06], [-2.96, -5.92, 11.14], [-4.44, -7.4, 11.16], [-4.44, -7.4, 13.24], [-5.92, -5.92, 13.24], [-5.92, -8.88, 15.33], [-4.44, -7.4, 15.33], [-4.44, -7.4, 17.43], [-0.0, -0.0, 17.43], [-5.92, -8.88, 19.52], [-4.44, -7.41, 19.52], [-4.44, -7.4, 21.62], [-5.91, -8.88, 21.65], [-2.97, -0.0, 23.8], [-4.41, -7.38, 23.78], [-0.0, -0.0, 6.96], [-7.4, -7.4, 6.94], [-7.4, -7.4, 9.05], [-0.0, -0.0, 9.06], [-5.92, -5.92, 11.14], [-7.4, -7.4, 11.16], [-7.4, -7.4, 13.24], [-2.96, -5.92, 13.24], [0.0, 0.0, 15.33], [-7.4, -7.4, 15.33], [-7.4, -7.4, 17.43], [-5.92, -8.88, 17.43], [-8.88, -8.88, 19.52], [-7.4, -7.41, 19.51], [-7.39, -7.4, 21.62], [-8.87, -8.88, 21.64], [-5.89, -0.0, 23.78], [-7.38, -7.39, 23.76], [-6.83, -5.88, 36.26], [-3.9, -5.17, 35.92], [-2.58, -7.02, 33.96], [-5.52, -6.32, 33.52], [-3.32, -5.25, 31.43], [-7.22, -7.46, 31.06], [-4.99, -6.38, 29.01], [-2.02, -5.72, 28.71], [-7.33, -7.33, 26.15], [-4.39, -7.27, 26.1], [-7.81, -8.84, 36.26], [-4.88, -8.13, 35.92], [-0.61, -1.11, 33.96], [-3.55, -0.4, 33.52], [-4.31, -8.21, 31.43], [-5.25, -1.54, 31.06], [-3.02, -0.37, 28.78], [-3.0, -8.73, 28.49], [-4.46, -1.67, 26.21], [-1.51, -1.56, 26.04], [-5.84, -2.92, 36.26], [-2.91, -2.21, 35.92], [-1.6, -4.06, 33.96], [-4.53, -3.36, 33.52], [-2.34, -2.29, 31.43], [-6.24, -4.5, 31.06], [-4.11, -3.37, 28.97], [-1.16, -2.73, 28.72], [-5.88, -4.53, 26.66], [-2.92, -4.32, 26.4]], "relaxed_positions_A": [[-5.92, -5.92, 6.96], [-4.44, -4.44, 6.94], [-4.44, -4.44, 9.05], [-5.92, -5.92, 9.06], [-2.96, -2.96, 11.14], [-4.44, -4.44, 11.16], [-4.44, -4.44, 13.24], [-5.92, -2.96, 13.24], [-5.92, -5.92, 15.33], [-4.44, -4.44, 15.33], [-4.44, -4.44, 17.43], [-2.96, -5.92, 17.43], [-5.92, -5.92, 19.52], [-4.44, -4.44, 19.52], [-4.44, -4.44, 21.59], [-5.91, -5.94, 21.62], [-5.91, -5.84, 23.76], [-4.43, -4.44, 23.58], [-5.92, -2.96, 6.96], [-4.44, -1.48, 6.94], [-4.44, -1.48, 9.05], [-5.92, -2.96, 9.06], [-2.96, -0.0, 11.14], [-4.44, -1.48, 11.16], [-4.44, -1.48, 13.24], [-5.92, 0.0, 13.24], [-5.92, -2.96, 15.33], [-4.44, -1.48, 15.33], [-4.44, -1.48, 17.43], [-2.96, -2.96, 17.43], [-5.92, -2.95, 19.52], [-4.44, -1.47, 19.53], [-4.44, -1.48, 21.64], [-5.92, -2.93, 21.61], [-5.91, -3.03, 23.76], [-4.46, -1.48, 23.8], [-2.96, -5.92, 6.96], [-1.48, -4.44, 6.94], [-1.48, -4.44, 9.05], [-2.96, -5.92, 9.06], [-5.92, -2.96, 11.14], [-1.48, -4.44, 11.16], [-1.48, -4.44, 13.24], [-2.96, -2.96, 13.24], [-2.96, -5.92, 15.33], [-1.48, -4.44, 15.33], [-1.48, -4.44, 17.43], [-5.92, -5.92, 17.43], [-2.96, -5.92, 19.52], [-7.4, -4.44, 19.52], [-7.39, -4.43, 21.6], [-2.95, -5.94, 21.61], [-2.94, -5.85, 23.72], [-1.49, -4.42, 23.6], [-2.96, -2.96, 6.96], [-1.48, -1.48, 6.94], [-1.48, -1.48, 9.05], [-2.96, -2.96, 9.06], [-0.0, -0.0, 11.14], [-1.48, -1.48, 11.16], [-1.48, -1.48, 13.24], [-2.96, 0.0, 13.24], [-2.96, -2.96, 15.33], [-1.48, -1.48, 15.33], [-1.48, -1.48, 17.43], [-5.92, -2.96, 17.43], [-2.96, -2.95, 19.52], [-1.48, -1.47, 19.53], [-1.47, -1.48, 21.64], [-2.96, -2.92, 21.6], [-2.98, -2.99, 23.7], [-1.48, -1.45, 23.8], [-2.96, -0.0, 6.96], [-4.44, -7.4, 6.94], [-4.44, -7.4, 9.05], [-2.96, -0.0, 9.06], [-2.96, -5.92, 11.14], [-4.44, -7.4, 11.16], [-4.44, -7.4, 13.24], [-5.92, -5.92, 13.24], [-5.92, -8.88, 15.33], [-4.44, -7.4, 15.33], [-4.44, -7.4, 17.43], [0.0, 0.0, 17.43], [-5.92, -8.87, 19.53], [-4.44, -7.4, 19.53], [-4.43, -7.39, 21.64], [-5.91, -8.87, 21.67], [-2.97, 0.01, 23.78], [-4.4, -7.39, 23.82], [-0.0, -0.0, 6.96], [-7.4, -7.4, 6.94], [-7.4, -7.4, 9.05], [-0.0, -0.0, 9.06], [-5.92, -5.92, 11.14], [-7.4, -7.4, 11.16], [-7.4, -7.4, 13.24], [-2.96, -5.92, 13.24], [0.0, 0.0, 15.33], [-7.4, -7.4, 15.33], [-7.4, -7.4, 17.43], [-5.92, -8.88, 17.43], [-8.88, -8.87, 19.53], [-7.39, -7.4, 19.53], [-7.39, -7.39, 21.64], [-8.87, -8.87, 21.67], [-5.89, 0.01, 23.76], [-7.38, -7.4, 23.82], [-6.86, -5.96, 36.27], [-3.93, -5.25, 35.93], [-2.62, -7.1, 33.97], [-5.56, -6.4, 33.53], [-3.36, -5.33, 31.44], [-7.26, -7.54, 31.07], [-5.08, -6.5, 29.02], [-2.11, -5.78, 28.73], [-7.28, -7.33, 26.18], [-4.37, -7.24, 26.08], [-7.85, -8.92, 36.27], [-4.92, -8.21, 35.93], [-0.65, -1.19, 33.97], [-3.58, -0.49, 33.53], [-4.34, -8.29, 31.44], [-5.29, -1.62, 31.07], [-3.06, -0.47, 28.8], [-3.02, -8.82, 28.43], [-4.48, -1.69, 26.2], [-1.53, -1.55, 26.02], [-5.88, -3.0, 36.27], [-2.95, -2.29, 35.93], [-1.63, -4.15, 33.97], [-4.57, -3.44, 33.53], [-2.37, -2.38, 31.44], [-6.27, -4.58, 31.07], [-4.13, -3.42, 29.02], [-1.19, -2.81, 28.71], [-5.85, -4.61, 26.7], [-2.89, -4.27, 26.47]], "largest_force_eV_per_A": 0.057}, "run_times": ["structure search with the learned potential PET-MAD and D3 (138 atoms): 238 s on 16 vCPUs (AMD EPYC).", "r²SCAN+rVV10 potentials and edges of a bulk crystal in our DFT code (2 atoms): 6 s on 16 vCPUs (Intel Xeon).", "HSE06 band edges of a bulk crystal in our DFT code (2 atoms): 4 s on 16 vCPUs (AMD EPYC).", "r²SCAN+rVV10 relaxation of a slab in our DFT code, 3 runs (30 to 138 atoms): 54 to 406 s each on 16 vCPUs (AMD EPYC).", "r²SCAN+rVV10 single point of a slab in our DFT code, 3 runs (30 to 138 atoms): 41 to 339 s each on 16 vCPUs (AMD EPYC, Intel Xeon)."]}